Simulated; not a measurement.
{"material": "I4/mmm Ca₄As₂O(001) on P-1 Fe₃Al₂Si₃(001)", "family": "junctions of semiconductors and insulators", "design": {"substrate": "Fe3Al2Si3", "film": "Ca4As2O", "fit": 1}, "method": "One abrupt interface between two stoichiometric slabs in vacuum, at 0 K, with the film strained to the substrate. Indices are on the axes of each space group's standard setting. Each crystal was relaxed beforehand in r²SCAN+rVV10 in VASP. The learned potential PET-MAD ranked its faces and endings, and with D3 chose the arrangement, and but for magnetic metals and some other magnets set the film's thinning and inner displacements and each slab's far face, which DFT holds as they are. r²SCAN+rVV10 in our DFT code (PAW, 480 eV, dipole correction) relaxed up to 6 Å on each side of the interface, and the same atoms of each slab alone, for up to three pairs of endings. The values are those of the pair with the highest work of separation less the cost of its two cuts, which is the potential's less what the bare slabs gain in DFT. Band edges are those of the unstrained bulk crystals in HSE06, plus any spin–orbit shift from r²SCAN in VASP, lined up by the atoms' potentials in each slab's middle, and followed to the interface along any field there.", "check_against_measurements": {"summary": "The valence offsets were compared with published measurements on 103 pairs, whatever face was measured, and the conduction offsets on 40, many of them derived from measured gaps. They were 0.91 and 0.93 eV off (root mean square). Half of the valence offsets were within 0.38 eV, but 19 missed by over 1 eV, and the worst by 3.9 eV. Sorted afterwards, those with a face that is said to be made neutral by a partly filled plane, or with a warning of a field, did no better than predicting no change, and those with a gap of over 6 eV were about 1.2 eV off. The work and the dipole are unchecked. About a fifth of the library was added after this comparison: most of its magnets, ordered alloys and semimetals, every crystal of over 24 atoms, and those with Pr, Nd or a noble gas.", "properties": {"valence offset": {"bar": "missed, with a mean error in a change of 0.92 eV, against a bar of 0.35 and 1.76 for predicting no change", "least_change_taken_as_resolved": "0.95 eV"}, "conduction offset": {"bar": "missed, with a mean error in a change of 0.70 eV, against a bar of 0.35 and 1.42 for predicting no change", "least_change_taken_as_resolved": "0.95 eV"}}}, "warnings": ["Nothing tests whether the two crystals would react, or whether this interface could be grown. Other faces, endings or oxygen contents can give very different values."], "caution": "Some of these results are doubtful; see the notes after them.", "substrate": {"formula": "Fe3Al2Si3", "space_group": "P-1", "lattice_lengths_A": [4.556, 6.258, 7.379], "face": "(001)", "cells_in_the_ending": 1, "outer_planes_before_relaxing": "Al, Fe at 0.7 Å, Si at 1.1 Å, FeAl at 2.1 Å", "hse06_gap_eV": 1.0, "r2scan_rvv10_gap_without_spin_orbit_coupling_eV": 0.41, "spin_orbit_coupling_included": false, "bare_ionisation_energy_eV": 4.72, "bare_electron_affinity_eV": 3.71}, "film": {"formula": "Ca4As2O", "space_group": "I4/mmm", "lattice_lengths_A": [4.53, 4.53, 15.358], "face": "(001)", "cells_in_the_ending": 1, "outer_planes_before_relaxing": "Ca, As at 0.5 Å, Ca₂O at 2.6 Å", "note": "The lattice lengths are the unstrained crystal's, and the bare levels the strained film's.", "hse06_gap_eV": 1.86, "r2scan_rvv10_gap_without_spin_orbit_coupling_eV": 1.55, "spin_orbit_coupling_included": true, "bare_ionisation_energy_eV": 3.99, "bare_electron_affinity_eV": 2.13}, "fit": "4 cells of Ca₄As₂O(001) on 3 of Fe₃Al₂Si₃(001), with [010] along [100], in 84.1 Å² and 276 atoms; the film is strained by +4.3% and −1.8% in the plane and −0.3% along its normal", "values": {"valence_offset_eV": -0.29, "conduction_offset_eV": 0.57, "work_of_separation_J_per_m2": 1.59, "shortest_distance_across_A": 2.48, "interface_dipole_eV": -1.01, "alignment": "straddling (type I), with the lower conduction edge in Fe₃Al₂Si₃ and the higher valence edge in Fe₃Al₂Si₃"}, "standard_errors": {}, "definitions": {"valence_offset_eV": "The film's valence edge less the substrate's.", "conduction_offset_eV": "The film's conduction edge less the substrate's.", "work_of_separation_J_per_m2": "The energy to part the interface into two relaxed slabs, with the film still strained.", "shortest_distance_across_A": "The shortest distance between an atom of the substrate and one of the film.", "interface_dipole_eV": "How far joining raises the film's levels against the substrate's, from where a common vacuum level puts them."}, "search": ["the learned potential PET-MAD, with D3's dispersion, relaxed 32 placings, and has a work of separation of 1.80 J/m² for this one", "Fe₃Al₂Si₃ ends, before relaxing and in one cell of its face, in Al, Fe at 0.7 Å, Si at 1.1 Å, FeAl at 2.1 Å", "Ca₄As₂O ends, before relaxing and in one cell of its face, in Ca, As at 0.5 Å, Ca₂O at 2.6 Å"], "other_endings": [], "bonding": "shortest distance across 2.48 Å (As–Al, the film's atom first); contacts within 1.17 times their covalent radii and 0.7 Å of both atoms' shortest: As–Al 3.6 per nm² at 2.48–2.67 Å, As–Fe 2.4 per nm² at 2.61 Å, Ca–Fe 8.3 per nm² at 2.80–3.47 Å, Ca–Al 7.1 per nm² at 3.10–3.22 Å, Ca–Si 5.9 per nm² at 3.12–3.29 Å", "structure": {"cell_A": [[4.556, 0.0, 0.0], [1.089, 18.45, 0.0], [0.0, 0.0, 64.0]], "symbols": "Al Fe Si Fe Al Si Fe Si Si Fe Si Al Fe Si Fe Al Al Fe Si Fe Al Si Fe Si Si Fe Si Al Fe Si Fe Al Al Fe Si Fe Al Si Fe Si Si Fe Si Al Fe Si Fe Al Al Fe Si Fe Al Si Fe Si Si Fe Si Al Fe Si Fe Al Al Fe Si Fe Al Si Fe Si Si Fe Si Al Fe Si Fe Al Al Fe Si Fe Al Si Fe Si Si Fe Si Al Fe Si Fe Al Al Fe Si Fe Al Si Fe Si Si Fe Si Al Fe Si Fe Al Al Fe Si Fe Al Si Fe Si Si Fe Si Al Fe Si Fe Al Al Fe Si Fe Al Si Fe Si Si Fe Si Al Fe Si Fe Al Al Fe Si Fe Al Si Fe Si Si Fe Si Al Fe Si Fe Al Al Fe Si Fe Al Si Fe Si Si Fe Si Al Fe Si Fe Al Al Fe Si Fe Al Si Fe Si Si Fe Si Al Fe Si Fe Al Ca As Ca Ca O As Ca Ca As Ca Ca O As Ca Ca As Ca Ca O As Ca Ca As Ca Ca O As Ca Ca As Ca Ca O As Ca Ca As Ca Ca O As Ca Ca As Ca Ca O As Ca Ca As Ca Ca O As Ca Ca As Ca Ca O As Ca Ca As Ca Ca O As Ca Ca As Ca Ca O As Ca Ca As Ca Ca O As Ca", "substrate_atoms": 192, "positions_from_the_learned_potential_A": [[0.6, 2.81, 7.35], [2.88, 2.78, 7.84], [3.91, 4.8, 8.17], [1.71, 4.82, 8.91], [3.79, 1.0, 9.04], [1.63, 2.63, 9.71], [3.88, 3.54, 10.19], [0.48, 5.76, 10.45], [2.76, 5.31, 10.95], [0.54, 1.34, 11.31], [2.85, 2.23, 11.79], [0.5, 3.81, 12.26], [2.71, 0.07, 12.54], [0.49, 0.28, 13.35], [1.7, 2.21, 13.73], [2.57, 4.41, 13.78], [3.98, 2.45, 14.45], [0.3, 4.66, 14.5], [2.66, 0.44, 14.88], [0.44, 0.64, 15.7], [1.51, 3.07, 15.97], [3.73, 4.64, 16.48], [1.46, 5.51, 16.93], [3.78, 1.52, 17.29], [1.5, 1.13, 17.73], [2.66, 3.28, 18.1], [0.4, 4.16, 18.55], [2.62, 5.73, 19.06], [0.28, 2.01, 19.33], [2.62, 2.21, 20.14], [3.83, 4.14, 20.53], [1.3, 0.19, 20.58], [1.55, 4.38, 21.25], [3.58, 0.44, 21.3], [0.23, 2.37, 21.68], [2.57, 2.57, 22.49], [3.64, 5.0, 22.76], [2.45, 0.42, 23.28], [0.19, 1.29, 23.73], [1.35, 3.45, 24.09], [3.63, 3.06, 24.53], [4.79, 5.21, 24.89], [2.53, 6.09, 25.35], [1.34, 1.51, 25.86], [2.41, 3.94, 26.13], [4.75, 4.14, 26.94], [1.4, 6.07, 27.32], [3.42, 2.12, 27.37], [0.28, 0.16, 28.05], [1.15, 2.37, 28.1], [2.36, 4.3, 28.48], [4.68, 4.5, 29.3], [2.35, 0.78, 29.56], [4.57, 2.35, 30.07], [2.28, 3.24, 30.56], [3.45, 5.39, 30.9], [1.17, 5.0, 31.42], [3.53, 1.03, 31.65], [1.22, 1.94, 32.19], [3.58, 3.47, 32.74], [4.41, 5.91, 32.95], [2.13, 6.15, 33.75], [4.45, 1.69, 34.11], [2.17, 1.59, 34.63], [4.0, 8.96, 7.35], [1.72, 8.93, 7.84], [2.75, 10.94, 8.17], [5.11, 10.97, 8.91], [2.64, 7.15, 9.04], [5.03, 8.78, 9.71], [2.73, 9.69, 10.19], [3.88, 11.91, 10.45], [1.6, 11.46, 10.95], [3.94, 7.49, 11.31], [1.7, 8.38, 11.79], [3.9, 9.96, 12.26], [1.55, 6.22, 12.54], [3.89, 6.43, 13.35], [0.55, 8.36, 13.73], [1.42, 10.56, 13.78], [2.83, 8.6, 14.45], [3.7, 10.81, 14.5], [1.51, 6.59, 14.88], [3.84, 6.79, 15.7], [4.91, 9.22, 15.97], [2.57, 10.79, 16.48], [4.86, 11.66, 16.93], [2.62, 7.67, 17.29], [4.9, 7.28, 17.73], [1.51, 9.43, 18.1], [3.8, 10.31, 18.55], [1.46, 11.88, 19.06], [3.68, 8.16, 19.33], [1.46, 8.36, 20.14], [2.67, 10.29, 20.53], [4.7, 6.34, 20.58], [4.95, 10.53, 21.25], [2.42, 6.59, 21.3], [3.63, 8.52, 21.68], [1.41, 8.72, 22.49], [2.48, 11.15, 22.76], [1.3, 6.57, 23.28], [3.59, 7.44, 23.73], [4.75, 9.6, 24.09], [2.47, 9.21, 24.53], [3.63, 11.36, 24.89], [1.37, 12.24, 25.35], [4.74, 7.66, 25.86], [1.25, 10.09, 26.13], [3.59, 10.29, 26.94], [4.8, 12.22, 27.32], [2.27, 8.27, 27.37], [3.68, 6.31, 28.05], [4.55, 8.52, 28.1], [1.2, 10.45, 28.48], [3.55, 10.66, 29.29], [1.18, 6.9, 29.56], [3.4, 8.49, 30.04], [1.17, 9.41, 30.51], [2.35, 11.62, 30.85], [4.63, 11.15, 31.35], [2.34, 7.19, 31.61], [4.7, 8.09, 32.12], [2.5, 9.75, 32.64], [3.39, 12.13, 32.88], [1.15, 12.17, 33.61], [3.37, 8.03, 33.89], [1.09, 8.5, 34.63], [2.85, 15.11, 7.35], [5.12, 15.08, 7.84], [1.59, 17.09, 8.17], [3.96, 17.12, 8.91], [1.48, 13.3, 9.04], [3.87, 14.93, 9.71], [1.57, 15.84, 10.19], [2.72, 18.06, 10.45], [5.0, 17.61, 10.95], [2.78, 13.64, 11.31], [5.1, 14.53, 11.79], [2.75, 16.11, 12.26], [4.95, 12.37, 12.54], [2.74, 12.58, 13.35], [3.95, 14.51, 13.73], [4.82, 16.71, 13.78], [1.67, 14.75, 14.45], [2.54, 16.96, 14.5], [4.91, 12.74, 14.88], [2.69, 12.94, 15.7], [3.76, 15.37, 15.97], [1.41, 16.94, 16.48], [3.71, 17.81, 16.93], [1.47, 13.82, 17.29], [3.75, 13.43, 17.73], [4.91, 15.58, 18.1], [2.65, 16.46, 18.55], [4.86, 18.03, 19.06], [2.53, 14.31, 19.33], [4.86, 14.51, 20.14], [1.52, 16.44, 20.53], [3.54, 12.49, 20.58], [3.8, 16.68, 21.25], [1.27, 12.74, 21.3], [2.48, 14.67, 21.68], [4.81, 14.87, 22.49], [1.33, 17.3, 22.76], [4.7, 12.72, 23.28], [2.43, 13.59, 23.73], [3.59, 15.75, 24.09], [1.32, 15.36, 24.53], [2.48, 17.51, 24.89], [4.77, 18.39, 25.35], [3.59, 13.81, 25.86], [4.65, 16.24, 26.13], [2.43, 16.44, 26.94], [3.64, 18.37, 27.32], [1.11, 14.42, 27.37], [2.52, 12.46, 28.05], [3.39, 14.67, 28.1], [4.6, 16.6, 28.48], [2.38, 16.8, 29.28], [4.6, 13.08, 29.56], [2.27, 14.65, 30.06], [4.55, 15.54, 30.53], [1.17, 17.7, 30.85], [3.44, 17.27, 31.32], [1.24, 13.38, 31.66], [3.49, 14.29, 32.2], [1.27, 15.8, 32.72], [2.22, 18.21, 32.85], [4.56, 18.17, 33.57], [2.19, 14.12, 34.13], [4.45, 14.2, 34.71], [3.73, 12.32, 56.65], [1.31, 10.01, 56.25], [1.45, 12.32, 54.15], [3.59, 10.01, 54.15], [3.72, 12.32, 54.2], [1.31, 10.01, 52.07], [3.73, 12.32, 51.54], [1.31, 10.01, 49.13], [3.73, 12.32, 48.59], [3.59, 10.01, 46.5], [1.45, 12.32, 46.5], [1.31, 10.01, 46.5], [3.45, 7.7, 44.42], [1.31, 10.01, 43.88], [3.73, 12.32, 41.47], [1.31, 10.01, 40.94], [1.42, 12.29, 38.77], [3.57, 10.03, 39.01], [3.7, 12.31, 39.1], [1.19, 9.79, 36.95], [3.45, 7.55, 36.6], [3.46, 7.71, 56.65], [1.04, 5.39, 56.25], [1.17, 7.7, 54.15], [3.32, 5.4, 54.15], [3.45, 7.7, 54.2], [1.04, 5.4, 52.07], [3.45, 7.7, 51.54], [1.04, 5.4, 49.13], [3.45, 7.7, 48.59], [3.32, 5.4, 46.5], [1.18, 7.7, 46.5], [1.04, 5.4, 46.5], [3.18, 3.09, 44.42], [1.04, 5.4, 43.88], [3.45, 7.7, 41.47], [1.04, 5.4, 40.94], [1.19, 7.69, 39.05], [3.36, 5.36, 39.06], [3.47, 7.7, 39.06], [1.28, 5.52, 37.0], [3.77, 4.08, 35.72], [3.18, 3.1, 56.65], [0.76, 0.78, 56.25], [0.9, 3.09, 54.15], [3.04, 0.79, 54.15], [3.18, 3.09, 54.2], [0.77, 0.79, 52.07], [3.18, 3.09, 51.54], [0.77, 0.79, 49.13], [3.18, 3.09, 48.59], [3.05, 0.79, 46.5], [0.9, 3.09, 46.5], [0.77, 0.79, 46.5], [4.0, 16.93, 44.42], [0.77, 0.79, 43.88], [3.18, 3.09, 41.47], [0.77, 0.79, 40.94], [0.95, 3.14, 38.86], [3.03, 0.83, 38.7], [3.22, 3.09, 39.15], [0.64, 1.25, 36.54], [2.39, 16.96, 35.38], [4.0, 16.94, 56.65], [1.58, 14.62, 56.25], [1.72, 16.93, 54.15], [3.86, 14.62, 54.15], [4.0, 16.93, 54.2], [1.58, 14.62, 52.07], [4.0, 16.93, 51.54], [1.58, 14.62, 49.13], [4.0, 16.93, 48.59], [3.86, 14.62, 46.5], [1.72, 16.93, 46.5], [1.58, 14.62, 46.5], [3.73, 12.32, 44.42], [1.58, 14.62, 43.88], [4.0, 16.93, 41.47], [1.58, 14.62, 40.94], [1.68, 16.93, 38.96], [3.84, 14.61, 38.71], [3.96, 16.95, 39.02], [1.58, 14.44, 36.57], [3.41, 10.98, 35.47]], "relaxed_positions_A": [[0.6, 2.81, 7.35], [2.88, 2.78, 7.84], [3.91, 4.8, 8.17], [1.71, 4.82, 8.91], [3.79, 1.0, 9.04], [1.63, 2.63, 9.71], [3.88, 3.54, 10.19], [0.48, 5.76, 10.45], [2.76, 5.31, 10.95], [0.54, 1.34, 11.31], [2.85, 2.23, 11.79], [0.5, 3.81, 12.26], [2.71, 0.07, 12.54], [0.49, 0.28, 13.35], [1.7, 2.21, 13.73], [2.57, 4.41, 13.78], [3.98, 2.45, 14.45], [0.3, 4.66, 14.5], [2.66, 0.44, 14.88], [0.44, 0.64, 15.7], [1.51, 3.07, 15.97], [3.73, 4.64, 16.48], [1.46, 5.51, 16.93], [3.78, 1.52, 17.29], [1.5, 1.13, 17.73], [2.66, 3.28, 18.1], [0.4, 4.16, 18.55], [2.62, 5.73, 19.06], [0.28, 2.01, 19.33], [2.62, 2.21, 20.14], [3.83, 4.14, 20.53], [1.3, 0.19, 20.58], [1.55, 4.38, 21.25], [3.58, 0.44, 21.3], [0.23, 2.37, 21.68], [2.57, 2.57, 22.49], [3.64, 5.0, 22.76], [2.45, 0.42, 23.28], [0.19, 1.29, 23.73], [1.35, 3.45, 24.09], [3.63, 3.06, 24.53], [4.79, 5.21, 24.89], [2.53, 6.09, 25.35], [1.34, 1.51, 25.86], [2.41, 3.94, 26.13], [4.75, 4.14, 26.94], [1.4, 6.07, 27.32], [3.42, 2.12, 27.37], [0.28, 0.16, 28.05], [1.15, 2.37, 28.1], [2.36, 4.3, 28.48], [4.68, 4.51, 29.31], [2.35, 0.78, 29.56], [4.57, 2.36, 30.08], [2.28, 3.23, 30.56], [3.44, 5.34, 30.94], [1.17, 5.0, 31.42], [3.53, 1.0, 31.65], [1.19, 1.91, 32.2], [3.49, 3.43, 32.77], [4.42, 5.86, 32.99], [2.12, 6.05, 33.77], [4.43, 1.67, 34.11], [2.15, 1.53, 34.65], [4.0, 8.96, 7.35], [1.72, 8.93, 7.84], [2.75, 10.94, 8.17], [5.11, 10.97, 8.91], [2.64, 7.15, 9.04], [5.03, 8.78, 9.71], [2.73, 9.69, 10.19], [3.88, 11.91, 10.45], [1.6, 11.46, 10.95], [3.94, 7.49, 11.31], [1.7, 8.38, 11.79], [3.9, 9.96, 12.26], [1.55, 6.22, 12.54], [3.89, 6.43, 13.35], [0.55, 8.36, 13.73], [1.42, 10.56, 13.78], [2.83, 8.6, 14.45], [3.7, 10.81, 14.5], [1.51, 6.59, 14.88], [3.84, 6.79, 15.7], [4.91, 9.22, 15.97], [2.57, 10.79, 16.48], [4.86, 11.66, 16.93], [2.62, 7.67, 17.29], [4.9, 7.28, 17.73], [1.51, 9.43, 18.1], [3.8, 10.31, 18.55], [1.46, 11.88, 19.06], [3.68, 8.16, 19.33], [1.46, 8.36, 20.14], [2.67, 10.29, 20.53], [4.7, 6.34, 20.58], [4.95, 10.53, 21.25], [2.42, 6.59, 21.3], [3.63, 8.52, 21.68], [1.41, 8.72, 22.49], [2.48, 11.15, 22.76], [1.3, 6.57, 23.28], [3.59, 7.44, 23.73], [4.75, 9.6, 24.09], [2.47, 9.21, 24.53], [3.63, 11.36, 24.89], [1.37, 12.24, 25.35], [4.74, 7.66, 25.86], [1.25, 10.09, 26.13], [3.59, 10.29, 26.94], [4.8, 12.22, 27.32], [2.27, 8.27, 27.37], [3.68, 6.31, 28.05], [4.55, 8.52, 28.1], [1.2, 10.45, 28.48], [3.55, 10.65, 29.28], [1.19, 6.89, 29.56], [3.42, 8.49, 30.06], [1.18, 9.37, 30.51], [2.35, 11.58, 30.86], [4.64, 11.14, 31.35], [2.35, 7.18, 31.64], [4.69, 8.05, 32.13], [2.49, 9.72, 32.67], [3.39, 12.09, 32.88], [1.13, 12.2, 33.62], [3.36, 7.95, 33.89], [1.07, 8.38, 34.62], [2.85, 15.11, 7.35], [5.12, 15.08, 7.84], [1.59, 17.09, 8.17], [3.96, 17.12, 8.91], [1.48, 13.3, 9.04], [3.87, 14.93, 9.71], [1.57, 15.84, 10.19], [2.72, 18.06, 10.45], [5.0, 17.61, 10.95], [2.78, 13.64, 11.31], [5.1, 14.53, 11.79], [2.75, 16.11, 12.26], [4.95, 12.37, 12.54], [2.74, 12.58, 13.35], [3.95, 14.51, 13.73], [4.82, 16.71, 13.78], [1.67, 14.75, 14.45], [2.54, 16.96, 14.5], [4.91, 12.74, 14.88], [2.69, 12.94, 15.7], [3.76, 15.37, 15.97], [1.41, 16.94, 16.48], [3.71, 17.81, 16.93], [1.47, 13.82, 17.29], [3.75, 13.43, 17.73], [4.91, 15.58, 18.1], [2.65, 16.46, 18.55], [4.86, 18.03, 19.06], [2.53, 14.31, 19.33], [4.86, 14.51, 20.14], [1.52, 16.44, 20.53], [3.54, 12.49, 20.58], [3.8, 16.68, 21.25], [1.27, 12.74, 21.3], [2.48, 14.67, 21.68], [4.81, 14.87, 22.49], [1.33, 17.3, 22.76], [4.7, 12.72, 23.28], [2.43, 13.59, 23.73], [3.59, 15.75, 24.09], [1.32, 15.36, 24.53], [2.48, 17.51, 24.89], [4.77, 18.39, 25.35], [3.59, 13.81, 25.86], [4.65, 16.24, 26.13], [2.43, 16.44, 26.94], [3.64, 18.37, 27.32], [1.11, 14.42, 27.37], [2.52, 12.46, 28.05], [3.39, 14.67, 28.1], [4.6, 16.6, 28.48], [2.38, 16.79, 29.27], [4.6, 13.08, 29.56], [2.29, 14.65, 30.07], [4.56, 15.52, 30.52], [1.16, 17.66, 30.86], [3.44, 17.26, 31.31], [1.23, 13.34, 31.65], [3.5, 14.26, 32.21], [1.23, 15.75, 32.72], [2.22, 18.17, 32.86], [4.54, 18.17, 33.55], [2.22, 14.12, 34.15], [4.48, 14.18, 34.77], [3.7, 12.28, 56.71], [1.28, 9.96, 56.31], [1.42, 12.27, 54.21], [3.56, 9.96, 54.21], [3.7, 12.27, 54.26], [1.29, 9.96, 52.13], [3.7, 12.27, 51.59], [1.29, 9.96, 49.18], [3.7, 12.27, 48.65], [3.56, 9.96, 46.56], [1.42, 12.27, 46.56], [1.29, 9.97, 46.56], [3.43, 7.66, 44.47], [1.29, 9.96, 43.94], [3.7, 12.27, 41.53], [1.29, 9.97, 40.99], [1.4, 12.26, 38.83], [3.56, 9.99, 39.06], [3.68, 12.27, 39.16], [1.16, 9.72, 36.93], [3.42, 7.5, 36.65], [3.43, 7.66, 56.71], [1.01, 5.35, 56.31], [1.15, 7.66, 54.21], [3.29, 5.35, 54.21], [3.43, 7.66, 54.26], [1.01, 5.35, 52.13], [3.43, 7.66, 51.59], [1.01, 5.35, 49.18], [3.43, 7.66, 48.65], [3.29, 5.35, 46.56], [1.15, 7.66, 46.56], [1.01, 5.35, 46.56], [3.16, 3.05, 44.47], [1.01, 5.35, 43.94], [3.43, 7.66, 41.53], [1.01, 5.35, 40.99], [1.16, 7.63, 39.1], [3.32, 5.31, 39.11], [3.44, 7.65, 39.09], [1.23, 5.48, 37.02], [3.67, 4.0, 35.82], [3.16, 3.05, 56.71], [0.74, 0.74, 56.31], [0.88, 3.05, 54.21], [3.02, 0.74, 54.21], [3.15, 3.05, 54.26], [0.74, 0.74, 52.13], [3.16, 3.05, 51.59], [0.74, 0.74, 49.18], [3.16, 3.05, 48.65], [3.02, 0.74, 46.56], [0.88, 3.05, 46.56], [0.74, 0.74, 46.56], [3.97, 16.88, 44.47], [0.74, 0.74, 43.94], [3.16, 3.05, 41.53], [0.74, 0.74, 40.99], [0.92, 3.09, 38.93], [3.01, 0.78, 38.78], [3.19, 3.04, 39.2], [0.61, 1.19, 36.56], [2.38, 16.91, 35.41], [3.98, 16.89, 56.71], [1.55, 14.57, 56.31], [1.69, 16.88, 54.21], [3.83, 14.58, 54.21], [3.97, 16.88, 54.26], [1.56, 14.58, 52.13], [3.97, 16.88, 51.59], [1.56, 14.58, 49.18], [3.97, 16.88, 48.65], [3.84, 14.58, 46.56], [1.69, 16.88, 46.56], [1.56, 14.58, 46.56], [3.7, 12.27, 44.47], [1.56, 14.58, 43.94], [3.97, 16.88, 41.53], [1.56, 14.58, 40.99], [1.66, 16.87, 39.02], [3.82, 14.57, 38.78], [3.94, 16.9, 39.1], [1.55, 14.43, 36.65], [3.4, 10.93, 35.48]], "largest_force_eV_per_A": 0.052}, "notes_on_the_results": {"known_limit": "The crystals have begun to react or mix, which the values include, where atoms have lost at least half of their shortest bonds to their own crystal and are bonded to the other: 3 Ca of Ca₄As₂O (from O to Fe). Our DFT code often warns that a k-mesh, which is shifted off Γ, lacks the crystal's symmetry. For 107 bulk crystals with that warning, the HSE06 gaps were within 0.1 eV of VASP's. Its effect on the slabs is untested.", "warnings": ["Alone, the slab of Fe₃Al₂Si₃ has states deep in its gap, as a face that isn't fully reconstructed does. Its bare levels, the dipole and the work may therefore be far from a real surface's.", "The joined cell has next to no gap in r²SCAN, so the offsets depend on how the states there are filled.", "The joined cell has rearranged, moving an atom of Ca in Ca₄As₂O by 1.8 Å, and another search could end elsewhere."]}, "run_times": ["structure search with the learned potential PET-MAD and D3 (276 atoms): 956 s on 16 vCPUs (AMD EPYC).", "r²SCAN+rVV10 potentials and edges of a bulk crystal in our DFT code, 2 runs (7 to 16 atoms): 5 to 7 s each on 16 vCPUs (AMD EPYC).", "HSE06 band edges of a bulk crystal in our DFT code, 2 runs (7 to 16 atoms): 9 s each on 16 vCPUs (AMD EPYC).", "r²SCAN+rVV10 relaxation of a slab in our DFT code, 3 runs (84 to 276 atoms): 59 to 3,261 s each on 16 vCPUs (AMD EPYC).", "r²SCAN+rVV10 single point of a slab in our DFT code (276 atoms): 435 s on 60 vCPUs (AMD EPYC).", "r²SCAN+rVV10 single point of a slab in our DFT code, 2 runs (84 to 192 atoms): 98 to 409 s each on 16 vCPUs (AMD EPYC)."]}